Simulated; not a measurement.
{"series": "Competing phases: perovskite CaTiO₃ with n times 1 Sr for Ca and 1 Hf for Ti, with its cations in a quasi-random order, stress-free", "what_changes": "the share", "about": "These values are gathered from the members' own records, and the series may have further members that aren't given here. A pair of members is compared in the methods that have both. The methods disagree on it if two put it in opposite orders, each by more than any stated margin, and it's otherwise too close to tell if one is within that margin. Signs are counted likewise. A percentage is null where the mean size is within the margin. Agreement between methods doesn't show that they're right.", "quantities": [{"quantity": "its energy over the compounds into which it could split, in meV per formula unit", "methods_and_checks": ["DFT in VASP at 0 K, in small ordered cells, from structures that the learned potential PET-MAD proposed. Each functional has its own relaxations, but for HSE06, which is on the r²SCAN+rVV10 structures. For such cells it has no check against measurements. A doped cell is one arrangement in one shape of cell, either of which can decide the sign of a change."], "members": [{"member": "n = 1 in 8 formula units, Ca₇SrTi₇HfO₂₄", "r²SCAN+rVV10": 58.6, "PBEsol": 55.2, "LDA": 60.5, "HSE06": 54.3}, {"member": "n = 2 in 8 formula units, Ca₆Sr₂Ti₆Hf₂O₂₄", "note": "As the cell repeats, its added Sr and Hf atoms form endless rows of sites under 4 Å apart. "}, {"member": "n = 4 in 8 formula units, Ca₄Sr₄Ti₄Hf₄O₂₄", "note": "As the cell repeats, its added Sr and Hf atoms form an endless network of sites under 4 Å apart. ", "r²SCAN+rVV10": 120.9, "PBEsol": 112.6, "LDA": 126.7, "HSE06": 115.4}, {"member": "n = 6 in 8 formula units, Ca₂Sr₆Ti₂Hf₆O₂₄", "note": "As the cell repeats, its remaining Ca and Ti atoms form endless rows of sites under 4 Å apart. "}]}]}